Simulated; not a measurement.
{"formula": "V3MnAl2", "space_group": "P4mm", "property": "orbital make-up of the electronic states", "method": {"name": "r²SCAN, with Löwdin's projections of the states", "program": "our DFT code", "known_error": "In our tests on 61 crystals, our DFT code and VASP agreed within 0.05 eV on a centre and 1 point on a share nine times in ten, but another choice of orbitals often changes a share by 10 to 60% of itself, and typically moves a centre by 0.1 eV, or by 0.3 for an early metal's d and 0.7 for a metal's p."}, "notes": ["Our DFT code projects the states on free atoms' orbitals, made orthogonal by Löwdin's method, and our own script averages over energy, so counts and shares are approximate.", "A shell's centre is the mean energy of the middle 80% of its filled states, over all its element's atoms, and its marks are the means around their 10% and 90% points. Its count includes its share of the bonds, so a formally empty shell has one too.", "Energies are from the Fermi level, and states are counted down to −12 eV, or −17 for V 3d and Al 3p. A shell may have gaps between its marks, so its centre is a mean and needn't be a level. Weight in a distant band can pull a mark far out, and the centre too.", "Densities of states are of both spins, and are converged to about 5%, except beside narrow peaks and in dips. Those at the Fermi level are averaged over about 0.1 eV, so beside a steep edge they take in its tail.", "The rest of the states lies in shells that aren't named, such as most elements' outer s, or in no orbital, as between the atoms. Most metals' empty p shells aren't projected on, so their neighbours' counts and shares take in part of that weight.", "The remaining notes are on the crystal's structure and ground state.", "r²SCAN can give a metal moments that are too large, or that the real one lacks, and can choose the wrong order.", "r²SCAN's large moments on V made several metals' volumes over 5% too large in our tests."], "values": {"filled_shells": {"V 3d": {"electrons_per_atom": 4.0, "centre_eV": -1.48, "lower_mark_eV": -3.4, "upper_mark_eV": -0.4}, "Mn 3d": {"electrons_per_atom": 5.7, "centre_eV": -2.65, "lower_mark_eV": -4.0, "upper_mark_eV": -1.1}, "Al 3p": {"electrons_per_atom": 2.5, "centre_eV": -3.01, "lower_mark_eV": -6.1, "upper_mark_eV": -0.9}}, "states_at_the_fermi_level_per_eV_per_atom": 0.37, "mean_states_per_eV_per_atom_in_ranges_from_the_fermi_level": {"−1.5 to 0 eV": 1.06, "−0.3 to 0 eV": 0.62, "0 to 0.3 eV": 0.34, "0 to 1.5 eV": 0.62}, "shares_at_the_fermi_level_percent": {"V 3d": 79, "Al 3p": 8, "Mn 3d": 6, "the rest": 7}, "states_at_the_fermi_level_per_eV_per_atom_of_its_element": {"V 3d": 0.59, "Mn 3d": 0.13, "Al 3p": 0.091}}, "structure": {"cell": {"a": 3.161, "c": 8.567}, "sites": [["V", "1a", 0, 0, 0], ["V", "1a", 0, 0, 0.3619], ["V", "1b", 0.5, 0.5, 0.5028], ["Mn", "1b", 0.5, 0.5, 0.8541], ["Al", "1a", 0, 0, 0.6775], ["Al", "1b", 0.5, 0.5, 0.1833]], "relaxed_in": "r²SCAN", "starting_structure": "a guess, made by putting other elements into another crystal's structure, and relaxing or resizing it with learned potentials"}, "ground_state": {"method": "r²SCAN", "program": "our DFT code", "energy_above_hull_meV_per_atom": 36, "magnetic_order": "ferrimagnetic"}, "notes_on_the_results": {"notes": ["Within 1.5 eV of the Fermi level the density of states, per eV and atom and averaged over about 0.1 eV, is highest (1.36) at −0.95 eV. Within 1.5 eV of the Fermi level it is lowest (0.21) at +0.40 eV."]}, "run_times": {"this_property": ["Our DFT code, r²SCAN single point with density of states (6 atoms, 484 k-points, 3,528-point k-mesh for the density of states, spin-polarised): 18 s on 16 vCPUs (AMD EPYC)."]}}